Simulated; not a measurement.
{"material": "Cmcm Y₃Ge₄(001) on Fm-3m Mg₂Ge(111)", "family": "metals on semiconductors and insulators", "design": {"substrate": "Mg2Ge", "film": "Y3Ge4", "fit": 1}, "method": "One abrupt interface between two stoichiometric slabs in vacuum, at 0 K, with the film strained to the substrate. Indices are on the axes of each space group's standard setting. Each crystal was relaxed beforehand in r²SCAN+rVV10 in VASP. The learned potential PET-MAD ranked its faces and endings, and with D3 chose the arrangement, and but for magnetic metals and some other magnets set the film's thinning and inner displacements and each slab's far face, which DFT holds as they are. r²SCAN+rVV10 in our DFT code (PAW, 480 eV, dipole correction) relaxed up to 6 Å on each side of the interface, and the same atoms of each slab alone, for up to three pairs of endings. The values are those of the pair with the highest work of separation less the cost of its two cuts, which is the potential's less what the bare slabs gain in DFT. Band edges are those of the unstrained bulk crystals in HSE06, plus any spin–orbit shift from r²SCAN in VASP, lined up by the atoms' potentials in each slab's middle, and followed to the interface along any field there.", "check_against_measurements": {"summary": "The barriers were compared with published measurements on 249 pairs, whatever face was measured and with a pair's two barriers related by its measured gap, and were 0.45 eV off for electrons and 0.53 for holes (root mean square), with the largest misses on wide gaps. Their differences between two substrates under one metal beat predicting none, though for electrons only narrowly without the gaps of over 5 eV, but those between two metals on one substrate didn't: they were 0.44 eV off against 0.38, though 70% of those measured at 0.2 eV or more had the right sign. The works were compared with those of 62 pairs, mostly from liquid drops on ceramics or glass and then raised by 28% (the median by which the solid metals' calculated surface energies exceed their liquids' measured surface tensions), and were 0.76 J/m² too high on average, most of all on nitrides, SiC and diamond, and their differences were worse than predicting none (1.04 against 0.54 J/m²). The dipole is unchecked. Where two metals' barriers were calculated to differ by 0.65 eV or more, the measured difference was typically a third of that, so a ranking of metals is the calculation's, and may not hold in real contacts. The 25 electron barriers that were calculated at 0.6 eV or less, with 1.5 eV or more for holes, were 0.5 eV too low on average. About a fifth of the library was added after this comparison: most of its magnets, ordered alloys and semimetals, every crystal of over 24 atoms, and those with Pr, Nd or a noble gas. Eleven electron barriers with those metals, seven of them Cr's, were then 0.77 eV off, or 0.43 without Cr on BN, which was 2.2 eV too low. Three more were stopped unfinished.", "properties": {"electron barrier": {"bar": "missed, with an error in a change of substrate of 0.63 eV, against a bar of 0.40 and 1.31 for predicting no change", "least_change_taken_as_resolved": "0.65 eV"}, "hole barrier": {"bar": "missed, with an error in a change of substrate of 0.80 eV, against a bar of 0.40 and 1.71 for predicting no change", "least_change_taken_as_resolved": "0.8 eV"}}, "failed": {"a barrier's change between two metals on one substrate": "an error of 0.44 eV, against a bar of 0.40 and 0.38 for predicting no change", "work of separation": "an error in a change of 1.04 J/m², against a bar of 0.45 and 0.54 for predicting no change"}}, "known_limit": "Against measurements of liquid metals on crystals with a gap, this method's works of separation did worse than predicting no change. They are those of ideal, clean faces, and can be many times the measured ones, above all on diamond, SiC and nitrides. Our DFT code often warns that a k-mesh, which is shifted off Γ, lacks the crystal's symmetry. For 107 bulk crystals with that warning, the HSE06 gaps were within 0.1 eV of VASP's. Its effect on the slabs is untested.", "warnings": ["Nothing tests how far the two crystals would react in time, or whether this interface could be grown. Other faces, endings or oxygen contents can give very different values."], "caution": "Some of these results are doubtful; see the notes after them.", "substrate": {"formula": "Mg2Ge", "space_group": "Fm-3m", "lattice_lengths_A": [6.343, 6.343, 6.343], "face": "(111)", "cells_in_the_ending": 1, "outer_planes_before_relaxing": "Mg, Ge at 0.9 Å, Mg at 1.8 Å", "on_the_relaxed_bare_face": "each element's outermost atom lies at a depth of 0.0 Å for Mg and 0.7 Å for Ge", "hse06_gap_eV": 0.42, "r2scan_rvv10_gap_without_spin_orbit_coupling_eV": 0.39, "spin_orbit_coupling_included": true, "bare_ionisation_energy_eV": 3.28, "bare_electron_affinity_eV": 2.86}, "film": {"formula": "Y3Ge4", "space_group": "Cmcm", "lattice_lengths_A": [4.066, 10.633, 14.208], "face": "(001)", "cells_in_the_ending": 1, "outer_planes_before_relaxing": "YGe, YGe at 2.2 Å", "on_the_relaxed_bare_face": "each element's outermost atom lies at a depth of 0.0 Å for Ge and 0.0 Å for Y", "note": "The lattice lengths are the unstrained crystal's, and the bare levels the strained film's.", "bare_work_function_eV": 2.96}, "fit": "4 cells of Y₃Ge₄(001) on 5 of Mg₂Ge(111), with [3-10] along [1-21], in 87.1 Å² and 161 atoms; the film is strained by +4.9% and −4.0% in the plane and +0.1% along its normal", "values": {"electron_barrier_eV": 0.21, "hole_barrier_eV": 0.21, "work_of_separation_J_per_m2": 1.23, "shortest_distance_across_A": 2.6, "interface_dipole_eV": -0.11}, "standard_errors": {}, "definitions": {"electron_barrier_eV": "The substrate's conduction edge less the Fermi level.", "hole_barrier_eV": "The Fermi level less the substrate's valence edge.", "work_of_separation_J_per_m2": "The energy to part the interface into two relaxed slabs, with the film still strained.", "shortest_distance_across_A": "The shortest distance between an atom of the substrate and one of the film.", "interface_dipole_eV": "How far joining raises the film's levels against the substrate's, from where a common vacuum level puts them."}, "search": ["the learned potential PET-MAD, with D3's dispersion, relaxed 48 placings of 3 pairs of endings, and has a work of separation of 1.42 J/m² for this one", "Mg₂Ge ends, before relaxing and in one cell of its face, in Mg, Ge at 0.9 Å, Mg at 1.8 Å", "Y₃Ge₄ ends, before relaxing and in one cell of its face, in YGe, YGe at 2.2 Å"], "other_endings": ["in the same DFT with Y₃Ge₄ ending in YGe, Ge at 1.5 Å, YGe at 3.0 Å, which ranks 0.25 J/m² behind: electron barrier 0.30 eV, hole barrier 0.12 eV, dipole +0.91 eV and work of separation 1.08 J/m², with a bare work function of 4.07 eV for Y₃Ge₄ and Ge–Mg nearest across (its joined cell's furthest atom, of Ge, moved 0.66 Å)", "in the same DFT with Y₃Ge₄ ending in Ge, YGe at 1.5 Å, which ranks 0.28 J/m² behind: electron barrier 0.08 eV, hole barrier 0.34 eV, dipole +1.40 eV and work of separation 0.95 J/m², with a bare work function of 4.34 eV for Y₃Ge₄ and Ge–Mg nearest across (its joined cell's furthest atom, of Ge, moved 0.59 Å)"], "bonding": "shortest distance across 2.60 Å (Ge–Mg, the film's atom first); contacts within 1.17 times their covalent radii and 0.7 Å of both atoms' shortest: Ge–Mg 6.9 per nm² at 2.60–2.90 Å, Y–Ge 5.7 per nm² at 3.03–3.62 Å, Y–Mg 8.0 per nm² at 3.18–3.64 Å", "structure": {"cell_A": [[0.0, 7.768, 0.0], [-11.212, -3.884, 0.0], [0.0, 0.0, 51.84]], "symbols": "Mg Ge Mg Mg Ge Mg Mg Ge Mg Mg Ge Mg Mg Ge Mg Mg Ge Mg Mg Ge Mg Mg Ge Mg Mg Ge Mg Mg Ge Mg Mg Ge Mg Mg Ge Mg Mg Ge Mg Mg Ge Mg Mg Ge Mg Mg Ge Mg Mg Ge Mg Mg Ge Mg Mg Ge Mg Mg Ge Mg Mg Ge Mg Mg Ge Mg Mg Ge Mg Mg Ge Mg Mg Ge Mg Mg Ge Mg Mg Ge Mg Mg Ge Mg Mg Ge Mg Mg Ge Mg Mg Ge Mg Mg Ge Mg Mg Ge Mg Mg Ge Mg Mg Ge Mg Ge Y Ge Y Ge Ge Y Ge Y Ge Y Ge Ge Y Ge Y Ge Y Ge Ge Y Ge Y Ge Y Ge Ge Y Ge Y Ge Y Ge Ge Y Ge Y Ge Y Ge Ge Y Ge Y Ge Y Ge Ge Y Ge Y Ge Y Ge Ge Y", "substrate_atoms": 105, "positions_from_the_learned_potential_A": [[-8.97, 2.59, 6.76], [-8.97, -0.0, 7.46], [-6.73, 1.3, 8.46], [-8.97, -0.0, 10.26], [-6.73, 1.29, 11.2], [-8.97, 2.59, 12.1], [-6.73, 1.29, 13.93], [-8.97, 2.59, 14.85], [-8.97, 0.0, 15.76], [-8.97, 2.59, 17.59], [-8.97, 0.0, 18.51], [-6.73, 1.29, 19.42], [-8.97, 0.0, 21.25], [-6.73, 1.29, 22.17], [-8.97, 2.59, 23.08], [-6.73, 1.29, 24.92], [-8.97, 2.59, 25.83], [-8.94, 0.03, 26.81], [-8.86, 2.59, 28.61], [-8.84, 0.05, 29.6], [-6.43, 1.39, 30.44], [-4.49, 2.59, 6.76], [-4.49, -0.0, 7.46], [-2.24, 1.3, 8.46], [-4.48, -0.0, 10.26], [-2.24, 1.29, 11.2], [-4.48, 2.59, 12.1], [-2.24, 1.29, 13.93], [-4.48, 2.59, 14.85], [-4.48, 0.0, 15.76], [-4.48, 2.59, 17.59], [-4.48, 0.0, 18.51], [-2.24, 1.29, 19.42], [-4.48, 0.0, 21.25], [-2.24, 1.29, 22.17], [-4.48, 2.59, 23.08], [-2.24, 1.29, 24.92], [-4.5, 2.59, 25.84], [-4.52, 0.02, 26.75], [-4.51, 2.74, 28.58], [-4.51, -0.19, 29.49], [-2.34, 1.15, 30.11], [-6.73, -1.29, 6.76], [-6.73, 3.88, 7.46], [-4.48, 5.18, 8.46], [-6.73, 3.88, 10.26], [-4.48, 5.18, 11.2], [-6.73, -1.29, 12.1], [-4.48, 5.18, 13.93], [-6.73, -1.29, 14.85], [-6.73, 3.88, 15.76], [-6.73, -1.29, 17.59], [-6.73, 3.88, 18.51], [-4.48, 5.18, 19.42], [-6.73, 3.88, 21.25], [-4.48, 5.18, 22.17], [-6.73, -1.29, 23.08], [-4.48, 5.18, 24.92], [-6.74, -1.28, 25.8], [-6.75, 3.91, 26.76], [-6.68, -1.34, 28.53], [-6.73, 3.96, 29.53], [-2.91, 5.86, 31.19], [-0.0, 2.59, 6.76], [-0.0, -0.0, 7.46], [-8.97, -2.59, 8.46], [-11.21, 3.88, 10.26], [-8.97, -2.59, 11.2], [-0.0, 2.59, 12.1], [-8.97, -2.59, 13.93], [-11.21, -1.29, 14.85], [0.0, 0.0, 15.76], [-11.21, -1.29, 17.59], [0.0, 0.0, 18.51], [-8.97, -2.59, 19.42], [0.0, 0.0, 21.25], [-8.97, -2.59, 22.17], [-11.21, -1.29, 23.08], [-8.97, -2.59, 24.92], [-11.19, -1.3, 25.85], [-11.2, 3.86, 26.78], [-11.18, -1.32, 28.59], [-0.03, 7.73, 29.53], [-9.0, -2.6, 30.31], [-2.24, 6.47, 6.76], [-2.24, 3.88, 7.46], [-11.21, 1.3, 8.46], [-2.24, 3.88, 10.26], [-11.21, 1.29, 11.2], [-2.24, 6.47, 12.1], [-0.0, 5.18, 13.93], [-2.24, 6.47, 14.85], [-2.24, 3.88, 15.76], [-2.24, 6.47, 17.59], [-2.24, 3.88, 18.51], [-0.0, 5.18, 19.42], [-2.24, 3.88, 21.25], [0.0, 5.18, 22.17], [-2.24, 6.47, 23.08], [0.0, 5.18, 24.92], [-2.24, 6.46, 25.79], [-2.23, 3.82, 26.74], [-2.31, 6.37, 28.4], [-2.24, 3.8, 29.56], [-11.2, 1.23, 30.19], [-9.39, 3.18, 45.08], [-6.04, 3.19, 43.96], [-2.85, 3.25, 43.7], [-3.65, 5.22, 41.7], [-4.2, 2.16, 41.81], [-2.84, 3.23, 39.76], [-6.02, 3.25, 39.59], [-8.82, 3.56, 38.2], [-3.21, 2.92, 36.8], [-6.33, 2.88, 36.66], [-5.53, 0.91, 34.58], [-5.11, 4.01, 34.58], [-6.46, 2.91, 32.7], [-3.28, 3.03, 32.55], [-6.59, 0.27, 45.08], [-3.23, 0.27, 43.96], [-0.04, 0.34, 43.7], [-0.84, 2.3, 41.7], [-1.39, 7.01, 41.81], [-0.03, 0.32, 39.76], [-3.21, 0.33, 39.59], [-6.01, 0.65, 38.2], [-0.42, -0.01, 36.84], [-3.59, 0.01, 36.64], [-2.79, 5.86, 34.57], [-2.2, 1.09, 34.65], [-3.43, 0.24, 32.59], [-0.31, 0.02, 32.53], [-0.98, 2.21, 45.08], [-8.84, -1.67, 43.96], [-5.65, -1.61, 43.7], [-6.45, 0.36, 41.7], [-7.0, 5.07, 41.81], [-5.64, -1.62, 39.76], [-8.82, -1.61, 39.59], [-0.41, 2.59, 38.2], [-6.0, -1.97, 36.83], [-9.16, -1.94, 36.68], [-8.33, 3.8, 34.75], [-7.77, -0.96, 34.58], [-9.21, -2.04, 32.86], [-6.17, -2.05, 32.05], [-3.78, 5.12, 45.08], [-0.43, 5.13, 43.96], [-8.45, 1.31, 43.7], [-9.25, 3.27, 41.7], [-9.8, 0.21, 41.81], [-8.44, 1.29, 39.76], [-0.41, 5.19, 39.59], [-3.21, 5.51, 38.2], [-8.78, 0.93, 36.82], [-0.83, 4.89, 36.67], [-11.16, -0.99, 34.75], [-10.65, 2.03, 34.66], [-0.73, 4.85, 32.74], [-8.91, 0.84, 32.55]], "relaxed_positions_A": [[-8.97, 2.59, 6.76], [-8.97, -0.0, 7.46], [-6.73, 1.3, 8.46], [-8.97, -0.0, 10.26], [-6.73, 1.29, 11.2], [-8.97, 2.59, 12.1], [-6.73, 1.29, 13.93], [-8.97, 2.59, 14.85], [-8.97, 0.0, 15.76], [-8.97, 2.59, 17.59], [-8.97, 0.0, 18.51], [-6.73, 1.29, 19.42], [-8.97, 0.0, 21.25], [-6.73, 1.29, 22.17], [-8.97, 2.59, 23.08], [-6.73, 1.29, 24.92], [-8.98, 2.59, 25.83], [-8.93, 0.03, 26.8], [-8.89, 2.6, 28.6], [-8.83, 0.07, 29.6], [-6.4, 1.4, 30.45], [-4.49, 2.59, 6.76], [-4.49, -0.0, 7.46], [-2.24, 1.3, 8.46], [-4.48, -0.0, 10.26], [-2.24, 1.29, 11.2], [-4.48, 2.59, 12.1], [-2.24, 1.29, 13.93], [-4.48, 2.59, 14.85], [-4.48, 0.0, 15.76], [-4.48, 2.59, 17.59], [-4.48, 0.0, 18.51], [-2.24, 1.29, 19.42], [-4.48, 0.0, 21.25], [-2.24, 1.29, 22.17], [-4.48, 2.59, 23.08], [-2.24, 1.29, 24.92], [-4.5, 2.59, 25.84], [-4.51, 0.01, 26.76], [-4.52, 2.79, 28.6], [-4.51, -0.19, 29.5], [-2.36, 1.15, 30.16], [-6.73, -1.29, 6.76], [-6.73, 3.88, 7.46], [-4.48, 5.18, 8.46], [-6.73, 3.88, 10.26], [-4.48, 5.18, 11.2], [-6.73, -1.29, 12.1], [-4.48, 5.18, 13.93], [-6.73, -1.29, 14.85], [-6.73, 3.88, 15.76], [-6.73, -1.29, 17.59], [-6.73, 3.88, 18.51], [-4.48, 5.18, 19.42], [-6.73, 3.88, 21.25], [-4.48, 5.18, 22.17], [-6.73, -1.29, 23.08], [-4.48, 5.18, 24.92], [-6.74, -1.28, 25.79], [-6.77, 3.92, 26.75], [-6.67, -1.34, 28.53], [-6.76, 3.95, 29.51], [-2.91, 5.89, 31.23], [-0.0, 2.59, 6.76], [-0.0, -0.0, 7.46], [-8.97, -2.59, 8.46], [-11.21, 3.88, 10.26], [-8.97, -2.59, 11.2], [0.0, 2.59, 12.1], [-8.97, -2.59, 13.93], [-11.21, -1.29, 14.85], [0.0, 0.0, 15.76], [-11.21, -1.29, 17.59], [0.0, 0.0, 18.51], [-8.97, -2.59, 19.42], [0.0, 0.0, 21.25], [-8.97, -2.59, 22.17], [-11.21, -1.29, 23.08], [-8.97, -2.59, 24.92], [-11.19, -1.3, 25.87], [-11.21, 3.87, 26.78], [-11.18, -1.32, 28.61], [-0.04, 7.72, 29.58], [-8.99, -2.57, 30.32], [-2.24, 6.47, 6.76], [-2.24, 3.88, 7.46], [-11.21, 1.3, 8.46], [-2.24, 3.88, 10.26], [-11.21, 1.29, 11.2], [-2.24, 6.47, 12.1], [0.0, 5.18, 13.93], [-2.24, 6.47, 14.85], [-2.24, 3.88, 15.76], [-2.24, 6.47, 17.59], [-2.24, 3.88, 18.51], [0.0, 5.18, 19.42], [-2.24, 3.88, 21.25], [0.0, 5.18, 22.17], [-2.24, 6.47, 23.08], [0.0, 5.18, 24.92], [-2.24, 6.46, 25.8], [-2.24, 3.82, 26.75], [-2.33, 6.36, 28.42], [-2.24, 3.8, 29.59], [-11.19, 1.22, 30.23], [-9.31, 3.21, 45.15], [-5.96, 3.21, 44.03], [-2.77, 3.27, 43.77], [-3.57, 5.24, 41.77], [-4.12, 2.18, 41.88], [-2.76, 3.26, 39.82], [-5.94, 3.27, 39.65], [-8.74, 3.59, 38.27], [-3.19, 2.91, 36.9], [-6.29, 2.85, 36.73], [-5.51, 0.89, 34.66], [-5.12, 4.0, 34.65], [-6.4, 2.88, 32.75], [-3.27, 3.04, 32.61], [-6.51, 0.29, 45.15], [-3.15, 0.3, 44.03], [0.04, 0.36, 43.77], [-0.77, 2.33, 41.77], [-1.31, 7.04, 41.88], [0.05, 0.34, 39.82], [-3.13, 0.36, 39.65], [-5.94, 0.68, 38.27], [-0.39, -0.01, 36.92], [-3.55, -0.0, 36.72], [-2.75, 5.85, 34.64], [-2.18, 1.12, 34.73], [-3.38, 0.24, 32.66], [-0.31, 0.04, 32.6], [-0.9, 2.24, 45.15], [-8.76, -1.64, 44.03], [-5.57, -1.58, 43.77], [-6.37, 0.39, 41.77], [-6.92, 5.09, 41.88], [-5.56, -1.6, 39.82], [-8.74, -1.58, 39.65], [-0.33, 2.62, 38.27], [-5.98, -1.98, 36.92], [-9.11, -1.96, 36.75], [-8.3, 3.78, 34.82], [-7.78, -0.95, 34.62], [-9.17, -2.07, 32.9], [-6.2, -2.1, 32.07], [-3.7, 5.15, 45.15], [-0.35, 5.15, 44.03], [-8.37, 1.33, 43.77], [-9.17, 3.3, 41.77], [-9.72, 0.24, 41.88], [-8.36, 1.31, 39.82], [-0.33, 5.21, 39.65], [-3.13, 5.53, 38.27], [-8.77, 0.93, 36.92], [-0.78, 4.88, 36.74], [-11.12, -1.01, 34.83], [-10.65, 2.03, 34.7], [-0.7, 4.82, 32.78], [-8.9, 0.84, 32.57]], "largest_force_eV_per_A": 0.021}, "notes_on_the_results": {"warnings": ["The joined cell has rearranged, moving an atom of Mg in Mg₂Ge by 1.9 Å, and another search could end elsewhere."]}, "run_times": ["structure search with the learned potential PET-MAD and D3 (161 atoms): 220 s on 16 vCPUs (AMD EPYC).", "r²SCAN+rVV10 potentials and edges of a bulk crystal in our DFT code (3 atoms): 4 s on 16 vCPUs (AMD EPYC).", "HSE06 band edges of a bulk crystal in our DFT code (3 atoms): 9 s on 16 vCPUs (AMD EPYC).", "r²SCAN+rVV10 relaxation of a slab in our DFT code, 7 runs (56 to 161 atoms): 27 to 595 s each on 16 vCPUs (AMD EPYC, Intel Xeon).", "r²SCAN+rVV10 single point of a slab in our DFT code, 3 runs (161 atoms): 199 to 481 s each on 60 vCPUs (AMD EPYC, Intel Xeon).", "r²SCAN+rVV10 single point of a slab in our DFT code, 4 runs (56 to 105 atoms): 32 to 171 s each on 16 vCPUs (AMD EPYC, Intel Xeon)."]}